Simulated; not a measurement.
{"property": "segregation of a dopant, solute or vacancy to a planar fault", "host": "Ru", "host_structure": "hcp", "fault": "coherent twin boundary on (1 0 -1 1)", "guest": "Co on a site of Ru", "series": ["Guests on sites of Ru at the coherent twin boundary on (1 0 -1 1) in hcp Ru"], "definition": "A segregation energy is that of the cell with the guest at a site, less that with it at the reference, 8.4 Å from the fault's middle. A negative one means that the fault binds the guest. The crystal is mirrored across the boundary.", "method": "r²SCAN, with plane waves and PAW, in a fixed periodic cell of 252 sites, in which the faults lie 19 Å apart and the guest 9.7 Å from its images. The learned potential PET-MAD, which knows no charge, relaxed 15 starts, with the guest or its neighbours pushed off each site. r²SCAN relaxed every atom, from each ideal site, keeping each start's symmetry. The plane waves faded out smoothly about a cutoff of 510 eV, with Gaussian smearing of 0.2 eV, and energies are taken to zero width. It was relaxed on 4×3×1 k-points, and its energy is on 7×6×1 (generalised). The DFT code's search for lower electronic states ran on each final structure, on the coarser mesh, and included magnetic ones. PBEsol and RPBE repeated the main sites as single points on r²SCAN's structures, at 390 and 390 eV. The structures were scaled by 0.996 for PBEsol and 1.011 for RPBE, which brings the pure host to that functional's own volume. There is no spin–orbit coupling, and no vibration or temperature. Neighbours are listed out to 3.22 Å, or to 1.22 times the nearest one's distance if that is more.", "known_errors": "These segregation energies haven't been checked against measurements. Wider or longer cells, or denser k-meshes, moved the energies of ten substitutional solutes in nonmagnetic elemental metals by 0.005 eV (5%) on average, and at most by 0.02. Larger cells weren't tried in compounds. A search with three times the starts and no symmetry changed one of 13 cases drawn at random, none of them an interstitial, by over 0.01 eV. That was Ni in TiN, by 0.06, which can leave its site in several directions. A metal's expansion is an estimate, corrected by the finer mesh's stress and a guessed stiffness, and can differ by 0.05 Å from its relaxed structure's.", "doubts": ["Some of these results are doubtful; see the notes after them."], "segregation_energy_on_the_tighter_site_in_the_fault's_middle_plane_eV": {"r2SCAN": -0.38, "PBEsol": -0.418, "RPBE": -0.354}, "agreement": "The methods agree on the sign. They span 0.064, or 17% of their mean size.", "sites": [{"height_ang": 0.0, "segregation_energy_eV": {"r2SCAN": -0.38, "PBEsol": -0.418, "RPBE": -0.354}, "r2SCAN": {"without_the_guest": {"neighbours_ang": "2 Ru at 2.526, 4 Ru at 2.610, 2 Ru at 2.617, 1 Ru at 2.623, 2 Ru at 2.704", "bader_charge_e": 0.0}, "neighbours_ang": "2 Ru at 2.493, 4 Ru at 2.588, 1 Ru at 2.597, 2 Ru at 2.607, 2 Ru at 2.679", "move_off_the_site_ang": 0.02, "bader_charge_e": 0.15, "moment_muB": 1.46, "segregation_on_the_coarser_mesh_eV": -0.386}}, {"height_ang": 0.0, "segregation_energy_eV": {"r2SCAN": 0.134, "PBEsol": 0.209, "RPBE": 0.151}, "r2SCAN": {"without_the_guest": {"neighbours_ang": "2 Ru at 2.617, 1 Ru at 2.623, 2 Ru at 2.704, 4 Ru at 2.726, 4 Ru at 2.886", "bader_charge_e": 0.0}, "neighbours_ang": "1 Ru at 2.585, 2 Ru at 2.599, 2 Ru at 2.693, 4 Ru at 2.723, 4 Ru at 2.889", "move_off_the_site_ang": 0.01, "bader_charge_e": 0.24, "moment_muB": 1.75, "segregation_on_the_coarser_mesh_eV": 0.124}}, {"height_ang": -1.89, "segregation_energy_eV": {"r2SCAN": -0.062}, "r2SCAN": {"without_the_guest": {"neighbours_ang": "3 Ru at 2.609, 1 Ru at 2.675, 2 Ru at 2.685, 2 Ru at 2.704, 2 Ru at 2.716, 2 Ru at 2.726", "bader_charge_e": -0.01}, "neighbours_ang": "1 Ru at 2.572, 2 Ru at 2.587, 1 Ru at 2.648, 2 Ru at 2.680, 4 Ru at 2.689, 2 Ru at 2.740", "move_off_the_site_ang": 0.02, "bader_charge_e": 0.2, "moment_muB": 1.63, "segregation_on_the_coarser_mesh_eV": -0.066}}, {"height_ang": -8.07, "segregation_energy_eV": {"r2SCAN": -0.003}, "r2SCAN": {"without_the_guest": {"neighbours_ang": "6 Ru at 2.642, 6 Ru at 2.705", "bader_charge_e": 0.0}, "neighbours_ang": "5 Ru at 2.626, 1 Ru at 2.631, 6 Ru at 2.692", "move_off_the_site_ang": 0.0, "bader_charge_e": 0.19, "moment_muB": 1.55, "segregation_on_the_coarser_mesh_eV": -0.003}}, {"height_ang": -8.41, "role": "the reference", "stands_at_eV": 0.0, "r2SCAN": {"without_the_guest": {"neighbours_ang": "6 Ru at 2.643, 4 Ru at 2.702, 2 Ru at 2.705", "bader_charge_e": 0.0}, "neighbours_ang": "5 Ru at 2.627, 1 Ru at 2.631, 2 Ru at 2.685, 4 Ru at 2.692", "move_off_the_site_ang": 0.0, "bader_charge_e": 0.19, "moment_muB": 1.57}}], "relaxation_volume_at_the_reference_from_the_cell's_pressure_r2SCAN_ang3": -2.3, "clean_fault_r2SCAN": {"energy_mJ_per_m2": 589, "expansion_along_the_normal_ang": 0.06, "volume_for_each_site_ang3": 13.55}, "perfect_crystal_r2SCAN": {"space_group": "P6_3/mmc (194)", "unstrained_cell_to_which_the_indices_refer": {"a_ang": 2.704, "b_ang": 2.704, "c_ang": 4.263, "alpha": 90.0, "beta": 90.0, "gamma": 120.0}, "bulk_modulus_at_fixed_shape_and_sites_GPa": 338}, "structures_r2SCAN": {"about": "The atoms are those nearest the guest, in Å from it, with z along the fault's normal.", "cell_ang": [[0.0, -9.727, 0.0], [9.465, 4.864, 0.0], [0.0, 0.0, 37.078]], "at_a_height_of_0.0_ang": ["Co 0.000 0.000 0.000", "Ru 0.000 -1.113 -2.230", "Ru 0.000 -1.113 2.230", "Ru 1.344 1.170 -1.877", "Ru 1.344 1.170 1.877", "Ru -1.344 1.170 -1.877", "Ru -1.344 1.170 1.877", "Ru 0.000 2.597 0.000", "Ru 1.318 -2.249 0.000", "Ru -1.318 -2.249 0.000", "Ru 2.679 -0.022 0.000", "Ru -2.679 -0.022 0.000", "Ru 2.701 -1.110 -2.273", "Ru 2.701 -1.110 2.273", "Ru -2.701 -1.110 -2.273", "Ru -2.701 -1.110 2.273", "Ru -2.707 2.605 0.000", "Ru 2.707 2.605 0.000", "Ru 0.000 -3.683 -1.876", "Ru 0.000 -3.683 1.876", "Ru 1.349 0.016 -4.287", "Ru 1.349 0.016 4.287", "Ru -1.349 0.016 -4.287", "Ru -1.349 0.016 4.287", "Ru 0.000 2.265 -3.970", "Ru 0.000 2.265 3.970", "Ru -1.350 3.753 -2.273", "Ru -1.350 3.753 2.273", "Ru 1.350 3.753 -2.273", "Ru 1.350 3.753 2.273"], "at_the_reference": ["Co 0.000 0.000 0.000", "Ru 0.000 1.123 2.374", "Ru -1.336 -1.490 -1.701", "Ru 1.336 -1.490 -1.701", "Ru 1.336 2.238 0.346", "Ru -1.336 2.238 0.346", "Ru 0.000 -2.611 0.325", "Ru -1.346 -1.117 2.036", "Ru 1.346 -1.117 2.036", "Ru 2.691 0.000 0.001", "Ru -2.691 0.000 0.001", "Ru 1.345 1.124 -2.046", "Ru -1.345 1.124 -2.046", "Ru 0.000 -0.366 -3.758", "Ru 2.704 1.117 2.390", "Ru -2.704 1.117 2.390", "Ru -2.706 -2.618 0.342", "Ru 2.706 -2.618 0.342", "Ru 0.000 3.372 -1.714", "Ru 0.000 -3.732 -2.051", "Ru 0.000 3.738 2.045", "Ru 1.350 -0.012 4.432", "Ru -1.350 -0.012 4.432", "Ru -1.350 -3.744 2.392", "Ru 1.350 -3.744 2.392", "Ru -2.705 -0.364 -3.757", "Ru 2.705 -0.364 -3.757", "Ru -4.055 -1.487 -1.713", "Ru 4.055 -1.487 -1.713", "Ru 4.056 2.244 0.339"]}, "notes_on_the_results": {"doubts": ["In PBEsol the largest moments at the main sites are 0, 0 and 0 μB, unlike r²SCAN's, so its energies are of another magnetic state.", "In RPBE the largest moments at the main sites are 0.47, 0 and 1.09 μB, unlike r²SCAN's, so its energies are of another magnetic state."]}, "run_times": ["r²SCAN relaxation of the perfect crystal, in the DFT code (2 atoms): 19 s on 8 vCPUs (AMD EPYC).", "a search of a boundary's structures on the learned potential PET-MAD (36 atoms): 39 s on 16 vCPUs (Intel Xeon).", "r²SCAN relaxation of a fault, with single points of it and of the perfect crystal, in the DFT code (36 atoms): 875 s on 16 vCPUs (AMD EPYC).", "a search of a guest's sites and forms on the learned potential PET-MAD (252 atoms): 107 s on 16 vCPUs (AMD EPYC).", "r²SCAN runs of the wide cell without a guest, in the DFT code, 2 runs (252 atoms): 739 to 3,319 s each on 16 vCPUs (Intel Xeon, Intel Xeon 6975P-C).", "r²SCAN relaxation and single point of a guest at one site, in the DFT code (252 atoms): 17,590 s on 32 vCPUs (Intel Xeon).", "r²SCAN relaxation and single point of a guest at one site, in the DFT code, 4 runs (252 atoms): 163 to 219 s each on one H100.", "PBEsol search for the perfect crystal's volume, in the DFT code (2 atoms): 7 s on 8 vCPUs (AMD EPYC).", "PBEsol single points on r²SCAN's structures, in the DFT code, 3 runs (252 atoms): 68 to 104 s each on one H100.", "RPBE search for the perfect crystal's volume, in the DFT code (2 atoms): 9 s on 8 vCPUs (AMD EPYC).", "RPBE single points on r²SCAN's structures, in the DFT code, 3 runs (252 atoms): 71 to 149 s each on one H100."]}